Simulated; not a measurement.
{"material": "Fm-3m Co₂MnSi(111) on P-3m1 Er₂O₂Se(0001)", "family": "metals on semiconductors and insulators", "design": {"substrate": "Er2O2Se", "film": "Co2MnSi", "fit": 1}, "method": "One abrupt interface between two stoichiometric slabs in vacuum, at 0 K, with the film strained to the substrate. Indices are on the axes of each space group's standard setting. Each crystal was relaxed beforehand in r²SCAN+rVV10 in VASP. The learned potential PET-MAD ranked its faces and endings, and with D3 chose the arrangement, and but for magnetic metals and some other magnets set the film's thinning and inner displacements and each slab's far face, which DFT holds as they are. r²SCAN+rVV10 in our DFT code (PAW, 480 eV, dipole correction) relaxed up to 6 Å on each side of the interface, and the same atoms of each slab alone, for up to three pairs of endings. The values are those of the pair with the highest work of separation less the cost of its two cuts, which is the potential's less what the bare slabs gain in DFT. Band edges are those of the unstrained bulk crystals in HSE06, plus any spin–orbit shift from r²SCAN in VASP, lined up by the atoms' potentials in each slab's middle, and followed to the interface along any field there.", "check_against_measurements": {"summary": "The barriers were compared with published measurements on 249 pairs, whatever face was measured and with a pair's two barriers related by its measured gap, and were 0.45 eV off for electrons and 0.53 for holes (root mean square), with the largest misses on wide gaps. Their differences between two substrates under one metal beat predicting none, though for electrons only narrowly without the gaps of over 5 eV, but those between two metals on one substrate didn't: they were 0.44 eV off against 0.38, though 70% of those measured at 0.2 eV or more had the right sign. The works were compared with those of 62 pairs, mostly from liquid drops on ceramics or glass and then raised by 28% (the median by which the solid metals' calculated surface energies exceed their liquids' measured surface tensions), and were 0.76 J/m² too high on average, most of all on nitrides, SiC and diamond, and their differences were worse than predicting none (1.04 against 0.54 J/m²). The dipole is unchecked. Where two metals' barriers were calculated to differ by 0.65 eV or more, the measured difference was typically a third of that, so a ranking of metals is the calculation's, and may not hold in real contacts. The 25 electron barriers that were calculated at 0.6 eV or less, with 1.5 eV or more for holes, were 0.5 eV too low on average. About a fifth of the library was added after this comparison: most of its magnets, ordered alloys and semimetals, every crystal of over 24 atoms, and those with Pr, Nd or a noble gas. Eleven electron barriers with those metals, seven of them Cr's, were then 0.77 eV off, or 0.43 without Cr on BN, which was 2.2 eV too low. Three more were stopped unfinished.", "properties": {"electron barrier": {"bar": "missed, with an error in a change of substrate of 0.63 eV, against a bar of 0.40 and 1.31 for predicting no change", "least_change_taken_as_resolved": "0.65 eV"}, "hole barrier": {"bar": "missed, with an error in a change of substrate of 0.80 eV, against a bar of 0.40 and 1.71 for predicting no change", "least_change_taken_as_resolved": "0.8 eV"}}, "failed": {"a barrier's change between two metals on one substrate": "an error of 0.44 eV, against a bar of 0.40 and 0.38 for predicting no change", "work of separation": "an error in a change of 1.04 J/m², against a bar of 0.45 and 0.54 for predicting no change"}}, "known_limit": "Against measurements of liquid metals on crystals with a gap, this method's works of separation did worse than predicting no change. They are those of ideal, clean faces, and can be many times the measured ones, above all on diamond, SiC and nitrides. Where our DFT code holds a lanthanide's 4f shell in the core, it uses pslibrary's PAW files with an added f projector. That projector was set by agreement with VASP, so a repeat in VASP isn't wholly independent.", "warnings": ["The 4f electrons of Er are held in the core, as for a trivalent atom, by pslibrary's PAW files with an added f projector that was set by agreement with VASP.", "Nothing tests how far the two crystals would react in time, or whether this interface could be grown. Other faces, endings or oxygen contents can give very different values."], "caution": "Some of these results are doubtful; see the notes after them.", "substrate": {"formula": "Er2O2Se", "space_group": "P-3m1", "lattice_lengths_A": [3.767, 3.767, 6.712], "face": "(0001)", "cells_in_the_ending": 1, "outer_planes_before_relaxing": "O, Er at 0.6 Å, Se at 2.5 Å", "on_the_relaxed_bare_face": "each element's outermost atom lies at a depth of 0.0 Å for O, 0.6 Å for Er and 2.5 Å for Se", "hse06_gap_eV": 2.97, "r2scan_rvv10_gap_without_spin_orbit_coupling_eV": 2.5, "spin_orbit_coupling_included": true, "bare_ionisation_energy_eV": 4.83, "bare_electron_affinity_eV": 1.86}, "film": {"formula": "Co2MnSi", "space_group": "Fm-3m", "lattice_lengths_A": [5.573, 5.573, 5.573], "face": "(111)", "cells_in_the_ending": 1, "outer_planes_before_relaxing": "Mn, Co at 0.8 Å, Si at 1.6 Å, Co at 2.4 Å", "on_the_relaxed_bare_face": "each element's outermost atom lies at a depth of 0.0 Å for Mn, 1.1 Å for Co and 1.9 Å for Si", "note": "The lattice lengths are the unstrained crystal's, and the bare levels the strained film's.", "bare_work_function_eV": 4.12}, "fit": "1 cell of Co₂MnSi(111) on 1 of Er₂O₂Se(0001), with [01-1] along [11-20], in 12.3 Å² and 31 atoms; the film is strained by −4.4% and −4.4% in the plane and +4.8% along its normal", "values": {"electron_barrier_eV": 1.16, "hole_barrier_eV": 1.82, "work_of_separation_J_per_m2": 2.49, "shortest_distance_across_A": 1.91, "interface_dipole_eV": 1.1}, "standard_errors": {}, "definitions": {"electron_barrier_eV": "The substrate's conduction edge less the Fermi level.", "hole_barrier_eV": "The Fermi level less the substrate's valence edge.", "work_of_separation_J_per_m2": "The energy to part the interface into two relaxed slabs, with the film still strained.", "shortest_distance_across_A": "The shortest distance between an atom of the substrate and one of the film.", "interface_dipole_eV": "How far joining raises the film's levels against the substrate's, from where a common vacuum level puts them."}, "search": ["the learned potential PET-MAD, with D3's dispersion, relaxed 48 placings of 3 pairs of endings, and has a work of separation of 3.08 J/m² for this one", "Er₂O₂Se ends, before relaxing and in one cell of its face, in O, Er at 0.6 Å, Se at 2.5 Å", "Co₂MnSi ends, before relaxing and in one cell of its face, in Mn, Co at 0.8 Å, Si at 1.6 Å, Co at 2.4 Å", "the potential has no spin, and was given Y in place of Er and Ni in place of Co", "in the search, ferromagnetic Co₂MnSi kept its bulk's structure throughout"], "other_endings": ["in the same DFT with Co₂MnSi ending in Si, Co at 0.8 Å, Mn at 1.6 Å, Co at 2.4 Å, which ranks 0.21 J/m² behind: electron barrier 1.06 eV, hole barrier 1.92 eV, dipole +2.05 eV and work of separation 2.21 J/m², with a bare work function of 4.96 eV for Co₂MnSi and Si–O nearest across (its joined cell's furthest atom, of Si, moved 0.29 Å)", "in the same DFT with Co₂MnSi ending in Co, Mn at 0.8 Å, Co at 1.6 Å, Si at 2.4 Å, which ranks 0.42 J/m² behind: electron barrier 1.31 eV, hole barrier 1.66 eV, dipole +0.42 eV and work of separation 2.32 J/m², with a bare work function of 3.59 eV for Co₂MnSi and Co–O nearest across (its joined cell's furthest atom, of Co, moved 0.15 Å)"], "bonding": "shortest distance across 1.91 Å (Mn–O, the film's atom first); contacts within 1.17 times their covalent radii and 0.7 Å of both atoms' shortest: Mn–O 8.1 per nm² at 1.91 Å, Co–Er 8.1 per nm² at 3.32 Å", "structure": {"cell_A": [[3.767, 0.0, 0.0], [-1.884, 3.262, 0.0], [0.0, 0.0, 48.0]], "symbols": "O Er Se Er O O Er Se Er O O Er Se Er O Co Si Co Mn Co Si Co Mn Co Si Co Mn Co Si Co Mn", "substrate_atoms": 15, "positions_from_the_learned_potential_A": [[0.0, 2.17, 7.44], [1.88, 1.09, 8.02], [-0.0, 0.0, 10.02], [-0.0, 2.17, 12.03], [1.88, 1.09, 12.62], [-0.0, 2.17, 14.3], [1.88, 1.09, 14.86], [0.0, 0.0, 16.82], [-0.0, 2.17, 18.77], [1.88, 1.09, 19.33], [-0.0, 2.17, 21.01], [1.88, 1.09, 21.58], [3.76, 0.0, 23.6], [-0.01, 2.18, 25.57], [1.88, 1.09, 26.07], [1.88, 1.09, 40.56], [1.88, 3.26, 39.72], [-0.01, 2.17, 38.88], [1.88, 1.09, 38.03], [1.88, 3.26, 37.19], [-0.01, 2.17, 36.35], [1.88, 1.09, 35.5], [1.88, 3.26, 34.66], [-0.01, 2.17, 33.82], [1.88, 1.09, 32.97], [1.88, 3.26, 32.13], [-0.01, 2.17, 31.29], [1.88, 1.09, 30.44], [1.88, 3.26, 29.6], [-0.01, 2.17, 28.76], [1.88, 1.09, 27.91]], "relaxed_positions_A": [[0.0, 2.17, 7.44], [1.88, 1.09, 8.02], [-0.0, 0.0, 10.02], [-0.0, 2.17, 12.03], [1.88, 1.09, 12.62], [0.0, 2.17, 14.3], [1.88, 1.09, 14.86], [0.0, 0.0, 16.82], [0.0, 2.17, 18.77], [1.88, 1.09, 19.33], [0.0, 2.17, 21.01], [1.88, 1.09, 21.57], [3.77, -0.0, 23.52], [-0.0, 2.17, 25.48], [1.88, 1.09, 25.94], [1.88, 1.09, 40.36], [1.88, 3.26, 39.52], [-0.0, 2.17, 38.68], [1.88, 1.09, 37.83], [1.88, 3.26, 36.99], [-0.0, 2.17, 36.15], [1.88, 1.09, 35.3], [1.88, 3.26, 34.46], [-0.0, 2.17, 33.62], [1.88, 1.09, 32.81], [1.88, 3.26, 32.01], [-0.0, 2.17, 31.18], [1.88, 1.09, 30.33], [1.88, 3.26, 29.43], [-0.0, 2.17, 28.8], [1.88, 1.09, 27.85]], "largest_force_eV_per_A": 0.045}, "notes_on_the_results": {"warnings": ["Relaxation hadn't settled in the film alone (0.32 eV/Å)."]}, "run_times": ["structure search with the learned potential PET-MAD and D3 (31 atoms): 125 s on 16 vCPUs (AMD EPYC).", "r²SCAN+rVV10 potentials and edges of a bulk crystal in our DFT code (5 atoms): 4 s on 16 vCPUs (AMD EPYC).", "HSE06 band edges of a bulk crystal in our DFT code (5 atoms): 28 s on 16 vCPUs (AMD EPYC).", "r²SCAN+rVV10 relaxation of a slab in our DFT code, 9 runs (15 to 31 atoms): 81 to 973 s each on 16 vCPUs (Intel Xeon).", "r²SCAN+rVV10 single point of a slab in our DFT code, 7 runs (15 to 31 atoms): 33 to 517 s each on 16 vCPUs (Intel Xeon)."]}